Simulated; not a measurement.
{"series": "Crystals of O and Rh", "what_changes": "the composition, and with it the structure", "about": "These values are gathered from the members' own records, and the series may have further members that aren't given here. A pair of members is compared in the methods that have both. The methods disagree on it if two put it in opposite orders, each by more than any stated margin, and it's otherwise too close to tell if one is within that margin. Signs are counted likewise. A percentage is null where the mean size is within the margin. Agreement between methods doesn't show that they're right.", "quantities": [{"quantity": "the static energy of formation from the elements, in eV an atom", "methods_and_checks": ["Plane-wave PAW DFT, with no Hubbard U or spin–orbit coupling. rev-vdW-DF2 made the structures, and the other functionals are single points on those. Each energy had a search for lower electronic states, and is extrapolated to no smearing. optB88-vdW is close kin to rev-vdW-DF2, so their agreement shows little, and RPBE has no dispersion, which leaves layered and molecular crystals strained or unbound. O is counted from the free molecule. This sort of solid hasn't been checked against measurements here."], "members": [{"member": "RhO2 in P4_2/mnm (136)", "rev-vdW-DF2": -0.942, "r²SCAN+rVV10": -1.009, "optB88-vdW": -1.017, "RPBE": -0.61}, {"member": "Rh2O3 in Pbcn (60)", "rev-vdW-DF2": -0.824, "r²SCAN+rVV10": -0.948, "optB88-vdW": -0.906, "RPBE": -0.49}], "agreement": {"margin": 0.01, "all methods": {"on_each_member's_sign": {"agree": 2, "disagree": 0}, "on_each_pair's_order": {"agree": 1, "disagree": 0}}, "r²SCAN+rVV10 against rev-vdW-DF2": {"on_each_member's_sign": {"agree": 2, "disagree": 0}, "on_each_pair's_order": {"agree": 1, "disagree": 0}, "mean_difference": -0.0955, "mean_absolute_difference_as_percent_of_the_mean_size": 10.8, "mean_absolute_difference_in_changes_between_members_as_percent_of_their_mean_size": 48.3}, "optB88-vdW against rev-vdW-DF2": {"on_each_member's_sign": {"agree": 2, "disagree": 0}, "on_each_pair's_order": {"agree": 1, "disagree": 0}, "mean_difference": -0.0785, "mean_absolute_difference_as_percent_of_the_mean_size": 8.9, "mean_absolute_difference_in_changes_between_members_as_percent_of_their_mean_size": 5.9}, "RPBE against rev-vdW-DF2": {"on_each_member's_sign": {"agree": 2, "disagree": 0}, "on_each_pair's_order": {"agree": 1, "disagree": 0}, "mean_difference": 0.333, "mean_absolute_difference_as_percent_of_the_mean_size": 37.7, "mean_absolute_difference_in_changes_between_members_as_percent_of_their_mean_size": 1.7}}}]}